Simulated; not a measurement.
{"material": "amorphous Al₄₅La₄₄Si₁₁ oxide", "family": "silicate, aluminate and oxynitride glasses", "design": {"Al": 45, "Mg": 0, "Sr": 0, "La": 44, "Y": 0, "Sc": 0, "Ta": 0, "Ti": 0, "nitrogen": 0}, "nominal_atomic_percent": {"Al": 17.61, "La": 17.22, "Si": 4.3, "O": 60.86}, "method": "One small cell of this glass, which a learned potential quenched from the melt. r²SCAN in the DFT code relaxed the atoms without spin, in a cell whose volume the potential had set, and HSE06 was run on the result. A gap lies between a cell's highest filled and lowest empty levels at Γ, so tail and defect states count. The formation energy is from the elements' crystals and O₂ and N₂ molecules, with no correction. The quench is many orders of magnitude faster than any real melt's, and the glass has no hydrogen or pores, so a deposited film may be denser or lighter. This composition may crystallise or unmix when it is really melted.", "check_against_measurements": "None of these values has been checked against measurements.", "atoms_in_the_cell": {"Al": 14, "La": 14, "O": 48, "Si": 3}, "shows_crystalline_order": false, "formation_energy_ev_per_atom": -3.399, "r2scan_gap_ev": 4.298, "hse06_gap_ev": 5.382, "relaxation": {"converged": true, "steps": 7, "energy_change_ev": -0.099, "largest_force_left_ev_per_angstrom": 0.046}, "structure_from_the_learned_potential": {"cubic_cell_side_angstrom": 10.433, "positions_angstrom": {"Al": [[4.14, 0.238, 5.84], [8.009, 4.086, 9.137], [0.347, 5.847, 4.809], [4.668, 10.092, 3.064], [1.806, 6.821, 7.952], [9.075, 7.814, 2.719], [4.195, 8.711, 8.09], [0.559, 4.705, 9.87], [10.162, 8.597, 7.224], [8.477, 6.172, 7.041], [5.891, 4.403, 5.674], [2.376, 2.236, 10.266], [2.704, 5.892, 1.449], [6.763, 1.213, 4.711]], "La": [[2.132, 8.447, 4.312], [1.592, 8.968, 0.291], [10.005, 1.136, 8.772], [8.988, 4.473, 2.019], [1.412, 2.253, 3.285], [8.225, 0.486, 1.732], [6.271, 8.09, 5.6], [5.021, 5.574, 8.774], [8.376, 8.106, 9.854], [5.74, 1.816, 8.391], [8.886, 3.435, 5.669], [5.898, 6.841, 2.206], [5.05, 3.266, 1.295], [2.639, 3.299, 7.153]], "O": [[9.65, 9.035, 1.544], [8.533, 0.983, 4.768], [0.344, 2.009, 5.76], [1.25, 3.204, 9.201], [6.35, 8.825, 0.64], [10.292, 7.207, 3.832], [0.537, 6.201, 8.995], [3.821, 9.037, 6.39], [8.548, 7.909, 7.065], [8.372, 0.185, 9.865], [3.879, 2.76, 9.511], [4.791, 5.529, 4.881], [5.974, 1.092, 0.435], [8.384, 6.73, 1.45], [9.38, 4.027, 10.192], [5.153, 3.845, 7.148], [2.345, 7.519, 2.007], [10.37, 4.335, 3.969], [7.582, 8.133, 3.613], [0.542, 10.381, 4.114], [6.121, 0.693, 3.169], [10.38, 8.988, 8.925], [2.125, 6.005, 4.762], [8.286, 2.85, 7.886], [9.926, 5.465, 6.323], [6.617, 2.94, 4.988], [2.817, 7.981, 8.877], [4.784, 8.438, 3.692], [2.953, 3.509, 4.782], [3.475, 0.335, 4.194], [1.502, 0.729, 10.093], [2.784, 2.413, 1.526], [9.959, 10.215, 6.634], [4.082, 9.951, 1.391], [5.587, 7.649, 7.888], [9.636, 2.181, 2.208], [1.088, 7.727, 6.569], [6.642, 4.631, 2.333], [2.932, 5.524, 7.664], [5.951, 0.235, 5.908], [1.267, 5.007, 0.998], [4.754, 9.984, 9.192], [3.527, 4.995, 2.731], [6.449, 3.755, 9.829], [7.239, 5.523, 5.952], [4.243, 5.828, 0.508], [7.885, 5.764, 8.635], [3.734, 1.357, 7.058]], "Si": [[5.304, 10.045, 0.3], [3.341, 5.009, 4.324], [10.072, 0.594, 5.261]]}}, "structure_relaxed_by_dft": {"cubic_cell_side_angstrom": 10.433, "positions_angstrom": {"Al": [[4.136, 0.225, 5.855], [8.007, 4.086, 9.136], [0.353, 5.81, 4.772], [4.665, 10.088, 3.075], [1.805, 6.809, 7.941], [9.071, 7.816, 2.704], [4.192, 8.693, 8.099], [0.561, 4.743, 9.862], [10.167, 8.599, 7.237], [8.491, 6.152, 7.035], [5.897, 4.394, 5.684], [2.376, 2.268, 10.252], [2.717, 5.927, 1.476], [6.745, 1.209, 4.705]], "La": [[2.147, 8.434, 4.33], [1.619, 8.971, 0.288], [10.015, 1.129, 8.785], [8.98, 4.494, 2.004], [1.377, 2.283, 3.268], [8.233, 0.451, 1.761], [6.288, 8.103, 5.602], [5.02, 5.574, 8.783], [8.378, 8.115, 9.847], [5.749, 1.815, 8.42], [8.894, 3.414, 5.64], [5.92, 6.834, 2.209], [5.051, 3.268, 1.334], [2.644, 3.289, 7.162]], "O": [[9.681, 8.993, 1.503], [8.519, 0.979, 4.74], [0.333, 1.976, 5.721], [1.241, 3.228, 9.201], [6.349, 8.843, 0.645], [10.278, 7.151, 3.789], [0.5, 6.223, 8.953], [3.815, 9.026, 6.4], [8.567, 7.884, 7.08], [8.376, 0.205, 9.881], [3.88, 2.807, 9.5], [4.784, 5.526, 4.918], [5.958, 1.089, 0.424], [8.32, 6.739, 1.45], [9.378, 4.087, 10.194], [5.173, 3.83, 7.163], [2.365, 7.563, 2.045], [10.408, 4.292, 3.944], [7.615, 8.215, 3.618], [0.511, 10.335, 4.094], [6.102, 0.709, 3.158], [10.379, 9.017, 8.933], [2.129, 6.004, 4.77], [8.298, 2.851, 7.887], [9.931, 5.444, 6.294], [6.616, 2.932, 4.985], [2.825, 7.942, 8.896], [4.795, 8.44, 3.72], [2.957, 3.504, 4.791], [3.461, 0.307, 4.21], [1.53, 0.738, 10.089], [2.765, 2.456, 1.513], [9.912, 10.202, 6.623], [4.072, 9.944, 1.404], [5.603, 7.664, 7.891], [9.629, 2.182, 2.174], [1.105, 7.762, 6.579], [6.662, 4.614, 2.37], [2.931, 5.514, 7.647], [5.947, 0.206, 5.892], [1.265, 5.089, 0.982], [4.726, 9.974, 9.206], [3.535, 5.012, 2.751], [6.461, 3.734, 9.854], [7.262, 5.508, 5.925], [4.26, 5.846, 0.529], [7.848, 5.75, 8.608], [3.735, 1.335, 7.079]], "Si": [[5.285, 10.046, 0.306], [3.344, 5.004, 4.345], [10.047, 0.569, 5.241]]}}, "run_times": ["a learned potential's quench at 7 K/ps in LAMMPS, 4 melts to a run, 4 runs (399 to 401 atoms): 2,563 to 3,088 s each on 4 vCPUs (AMD EPYC).", "a learned potential's quench of 6 small cells in LAMMPS (79 atoms): 198 s on 4 vCPUs (AMD EPYC).", "r²SCAN relaxation, 6 runs (79 to 82 atoms): 49 to 69 s each on 16 vCPUs (Intel Xeon).", "r²SCAN single point, 6 runs (79 to 82 atoms): 9 to 24 s each on 16 vCPUs (Intel Xeon).", "HSE06 single point, 6 runs (79 to 82 atoms): 21 to 37 s each on 16 vCPUs (Intel Xeon)."]}